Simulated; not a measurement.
{"formula": "Pd4CuZn5", "space_group": "P4/mmm", "property": "Bader charges", "method": {"name": "r²SCAN, with Bader's analysis of the density", "program": "our DFT code", "known_error": "In our tests on over 100 crystals, our DFT code's and VASP's mean charges of an element differed by 0.01 e in the median, and by about 0.3 e at most, in perchlorates, where our DFT code's match a calculation with all the electrons."}, "notes": ["Sites are numbered by element in the order of the structure's list, and are given only where an element's atoms differ by 0.05 e or more.", "A Bader charge is not an oxidation state: in a salt it's usually smaller, and in an alloy it also counts how the atoms share the space.", "Our own script averages the atoms' charges, and gives any maximum of the density on a bond between two like atoms of a non-metal or metalloid to those atoms.", "Electrons between the atoms, as in an electride, count as an atom's unless the density has a maximum there."], "caution": "The crystal's structure or ground state is in some doubt; see the notes after the results.", "structure": {"cell": {"a": 2.91, "c": 16.104}, "sites": [["Pd", "2g", 0, 0, 0.1935], ["Pd", "2g", 0, 0, 0.3974], ["Cu", "1a", 0, 0, 0], ["Zn", "1d", 0.5, 0.5, 0.5], ["Zn", "2h", 0.5, 0.5, 0.0913], ["Zn", "2h", 0.5, 0.5, 0.2949]], "relaxed_in": "r²SCAN", "starting_structure": "a guess, made by putting other elements into a known structure and scaling its cell"}, "values": {"mean_charges_e": {"Pd": -0.47, "Cu": -0.17, "Zn": 0.41}, "charges_of_unlike_sites_e": {"Zn1": 0.47, "Zn2": 0.33, "Zn3": 0.47}, "mean_basin_volumes_Å3": {"Pd": 16.6, "Cu": 12.8, "Zn": 11.4}}, "ground_state": {"method": "r²SCAN", "program": "our DFT code", "energy_above_hull_meV_per_atom": 10, "magnetic_order": "none"}, "notes_on_the_results": {"notes": ["The remaining notes are on the crystal's structure and ground state.", "The crystal's relaxation moved far from the starting structure."]}, "run_times": {"this_property": ["Our DFT code, r²SCAN single point with Bader charges (10 atoms, 676 k-points): 41 s on 4 vCPUs (Intel Xeon)."]}}